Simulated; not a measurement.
{"formula": "RbNbS6", "space_group": "Cc", "property": "effective masses", "method": {"name": "r²SCAN+rVV10 without spin–orbit coupling or phonons, as the bare bands' conductivity masses, averaged over each edge's carriers at 300 K", "program": "The DFT code and BoltzTraP2 26.3.1"}, "notes": ["A carrier's mass is the harmonic mean over directions.", "The distance to the next band is the least at one k-point, among the states within 0.1 eV of the edge.", "Coordinates of k are in the reciprocal axes of the conventional cell.", "The remaining notes are on the crystal's structure and ground state.", "The gap in r²SCAN+rVV10 is typically 20 to 30% too narrow, by our tests."], "caution": "Some of these results are doubtful; see the notes after them.", "structure": {"cell": {"a": 8.081, "b": 13.793, "c": 7.207, "beta": 90.47}, "sites": [["Rb", "4a", 0, 0.1675, 0], ["Nb", "4a", 0.0082, 0.4847, 0.7182], ["S", "4a", 0.0947, 0.3149, 0.6257], ["S", "4a", 0.1942, 0.3731, 0.1703], ["S", "4a", 0.2086, 0.0309, 0.3122], ["S", "4a", 0.2426, 0.4754, 0.9698], ["S", "4a", 0.3694, 0.1021, 0.4864], ["S", "4a", 0.4143, 0.1252, 0.9582]], "relaxed_in": "r²SCAN+rVV10", "starting_structure": "a guess, made by putting other elements into another crystal's structure, and relaxing or resizing it with learned potentials"}, "values": {"electron_mass_mₑ": 6.2, "electron_masses_by_direction_mₑ": {"at 9° from the normal to the ab plane": 3.9, "along b": 8.5, "at 9° from a": 9.2}, "electron_density_of_states_mass_mₑ": 6.4, "effective_density_of_conduction_states_at_300_K_per_cm3": 4.1e+20, "conduction_bottom_at": "near k = (0.08, 0, −0.21)", "distance_to_the_next_conduction_band_eV": 0.05, "hole_mass_mₑ": 5.3, "hole_masses_by_direction_mₑ": {"at 15° from a": 3.2, "at 15° from the normal to the ab plane": 4.4, "along b": 36}, "hole_density_of_states_mass_mₑ": 7.0, "effective_density_of_valence_states_at_300_K_per_cm3": 4.6e+20, "valence_top_at": "near k = (0.47, 0.01, −0.13)", "distance_to_the_next_valence_band_eV": 0.01}, "ground_state": {"method": "r²SCAN+rVV10", "program": "dft", "energy_above_hull_meV_per_atom": 0, "magnetic_order": "none"}, "notes_on_the_results": {"on_the_method": {"known_error": "We have no test on bands as narrow as its electrons' and holes', whose masses depend strongly on the functional, and whose real carriers often hop as small polarons."}}, "run_times": {"this_property": ["r²SCAN+rVV10 single point with band energies, 6 runs (16 atoms, 36 k-points): from 9 s (bands at 15 k-points) to 51 s (bands at 320 k-points) on 16 vCPUs, summing to 3.2 min.", "r²SCAN+rVV10 single point with band energies (16 atoms, 36 k-points, bands at 2 k-points): 23 s on 4 vCPUs (Intel Xeon).", "BoltzTraP2, band interpolation and Boltzmann transport (16 atoms, 8 bands, 551 irreducible k-points): 15 s on 4 vCPUs (AMD EPYC).", "Together these used 54 vCPU-minutes."]}}